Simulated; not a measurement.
{"property": "nucleation of a metal on a surface: a small cluster, flat against heaped", "metal": "Ru", "atoms": 2, "substrate": "bare TiN(111), ending in Ti", "series": ["Ru clusters on bare TiN(111), ending in Ti, by the number of atoms", "Clusters of 2 atoms on bare TiN(111), ending in Ti, by the metal", "Clusters of 2 Ru atoms, by the substrate"], "slab": "The slab was cut from the bulk crystal, with 7 atomic layers, of which 4 are Ti. The lowest 3 are held at the bulk's places. A held layer of O covers its back. Its cell has 96 atoms. This slab's lowest state is magnetic in r²SCAN+rVV10, and more weakly so in RPBE, which wasn't checked against a measurement.", "method": "Plane-wave PAW DFT, with a dipole correction, a 3×3 k-mesh and 0.15 eV of Gaussian smearing, from which the energies are extrapolated to none. PBEsol (cutoff 510 eV) chose the structures. r²SCAN+rVV10 (570 eV) and RPBE (510 eV) relaxed those again wherever they give a value, with no wider search. All are on r²SCAN+rVV10's lattice. In the DFT code each final energy had a search for lower electronic states with collinear spins, which doesn't try every magnetic order. There is no spin–orbit, zero-point or thermal term, and no vibrations were calculated. The free atom is in each method's lowest state, which needn't be the real atom's.", "search": "The learned potentials PET-MAD-S v1.6.0 and PET-OMat-S v1.0.0 (with D3) and a third one relaxed 350 random, grown and altered starts, and any that split or came within 4.3 Å of its periodic image was dropped. PBEsol at 450 eV on a 2×2 k-mesh shifted off Γ began to relax 9 of their low structures, and went on with 2, of which 1 had the full settings. A potential also chose some of the relaxations' steps, but every structure here ends on DFT's own forces (at most 0.06 eV/Å, or 0.08 in the other relaxed methods).", "definitions": "A cluster is heaped if an atom sits on top of others, or stands over 1.2 Å above one and clearly further from the slab, so an upright one counts. Any other is called flat, and can be tilted, puckered or even three-dimensional. Either may be a saddle. One under which a bond of the slab has parted counts apart, as reacted. Reactions, alloying and defects weren't searched for. But for their difference, the energies are of the lower of flat and heaped, and a positive binding is a gain.", "known_errors": "This method missed our own marks against measurements. In r²SCAN+rVV10, dimers' binding on metals had a median error of 47% (0.09 eV; always guessing the measured median gives 34%), too strong in 6 of 14, with the right sign in 10 of 11 changes over 0.1 eV. Lone atoms' binding, nearly all on metals, had a median error of 26% (0.53 eV; always guessing the measured median gives 15%), too strong in 21 of 26, with the right sign in 48 of 62 changes over 0.1 eV. Whether the flat cluster of six is the lower gave the observed wetting in 50 of 59 pairs, and wrongly said 'wets' in 9 and 'does not wet' in 0, while guessing that metals alone are wetted gets 50. No nitride, silica or passivated face was among these. A search of twice the effort from another seed, on 25 random pairs of this sort, ended over 0.1 eV lower for 8 of 129 structures and as much higher for 1 (by at most 1.2 eV, or 11% of that one's binding against free atoms). It found 6 forms that the first hadn't, and missed 3. With a denser mesh (and a metal one layer thicker) or a wider sheet, the binding per atom of 12 clusters of four against free atoms moved by at most 0.09 eV (2%). Heaped less flat moved by at most 0.11 eV (10% of its mean size), but for one case whose new search missed the lowest heap, by 2.0 eV.", "doubts": ["Some of these results are doubtful; see the notes after them."], "energies_eV": {"binding per atom, against lone adatoms": {"PBEsol": -0.01, "r²SCAN+rVV10": 0.01, "RPBE": -0.05}, "binding of the last atom, against a lone adatom": {"PBEsol": -0.02, "r²SCAN+rVV10": 0.02, "RPBE": -0.09}, "energy per atom over the bulk metal": {"PBEsol": 0.39, "r²SCAN+rVV10": 0.33, "RPBE": 0.04}, "binding per atom, against free atoms": {"PBEsol": 7.38, "r²SCAN+rVV10": 6.34, "RPBE": 5.94}}, "agreement_on_the_sign": {"binding per atom, against lone adatoms": "too close to tell, as a value is within 0.04 eV of zero"}, "forms_not_found": {"heaped": "Of the heaped structures that PBEsol followed, 1 became flat."}, "structures_in_PBEsol": {"surface_cell_ang": [[10.35, 0.0], [-5.17, 8.96]], "flat": {"shape": "a line", "raised_atoms": 0, "distances_between_neighbours_ang": [2.97], "each_atom's_nearest_in_the_slab_ang": ["Ti 2.33, Ti 2.40, Ti 2.42", "Ti 2.33, Ti 2.40, Ti 2.43"], "heights_over_the_clean_slab's_highest_atom_but_H_ang": [1.77, 1.77], "largest_move_of_a_slab_atom_but_H_ang": 0.12, "bader_charge_e": -1.97, "atoms'_Hirshfeld_moments_muB": [0.0, 0.0], "moment_of_the_cell_muB": 0.0, "work_function_eV": 4.39, "binding_within_the_cluster_lifted_off_and_frozen_eV": 1.91, "binding_of_that_frozen_cluster_to_the_slab_eV": 12.84, "distance_to_its_periodic_image_ang": 7.9, "atoms_from_its_middle_ang": ["Ru 1.29 0.74 0.00", "Ru -1.29 -0.74 0.00"], "nearest_slab_atoms_ang": ["Ti 2.08 -0.61 -1.73", "Ti -0.51 -2.11 -1.73", "Ti -2.94 -0.70 -1.74", "Ti 2.08 2.19 -1.74", "Ti -0.41 0.71 -1.73", "N -2.18 -2.20 -2.89", "N 3.00 0.79 -2.89", "N 0.41 -0.71 -2.92"]}}, "lone_adatom": {"binding_against_the_free_atom_eV": {"PBEsol": 7.38, "r²SCAN+rVV10": 6.33, "RPBE": 5.99}, "in_PBEsol": {"each_atom's_nearest_in_the_slab_ang": ["Ti 2.38, Ti 2.38, Ti 2.39"], "heights_over_the_clean_slab's_highest_atom_but_H_ang": [1.77], "largest_move_of_a_slab_atom_but_H_ang": 0.1, "bader_charge_e": -1.08, "atoms'_Hirshfeld_moments_muB": [-0.1], "moment_of_the_cell_muB": 2.9, "work_function_eV": 4.47}}, "free_atom's_unpaired_electrons": {"PBEsol": 4.0, "r²SCAN+rVV10": 4.0, "RPBE": 4.0}, "bulk_metal_cohesive_energy_eV": {"PBEsol": 7.77, "r²SCAN+rVV10": 6.67, "RPBE": 5.98}, "clean_slab_in_PBEsol": {"work_function_eV": 4.6}, "notes_on_the_results": {"doubts": ["Under the lone adatom, the slab's own moment changed by -4 μB in PBEsol.", "Under the flat cluster, the slab's own moment changed by -7 μB in PBEsol.", "The program questioned the state or energy of the lone adatom in PBEsol (unconfirmed_state), the lone adatom in r²SCAN+rVV10 (unconfirmed_state) and the lone adatom in RPBE (unconfirmed_state).", "The clean slab is magnetic in PBEsol, r²SCAN+rVV10 and RPBE, which may be an artefact, and the energies there include whatever of that magnetism the metal quenches."]}, "run_times": ["relaxations with a learned potential, and not DFT, 5 runs (97 to 98 atoms): 1 to 9 s each on one shared H100.", "search for a cluster's structures on the learned potential PET-MAD-S v1.6.0, 2 runs (97 to 98 atoms): 188 to 445 s each on 8 vCPUs (AMD EPYC).", "search for a cluster's structures on the learned potential PET-OMat-S v1.0.0, 2 runs (97 to 98 atoms): 92 to 883 s each on 8 vCPUs (AMD EPYC).", "PBEsol points of a first look at a cluster, in the DFT code, 5 runs (97 to 98 atoms): 214 to 341 s each on 16 vCPUs (AMD EPYC).", "PBEsol points of a first look at a cluster (first steps chosen on PET-MAD-S v1.6.0, corrected to them), in the DFT code, 3 runs (97 to 98 atoms): 236 to 362 s each on 16 vCPUs (AMD EPYC).", "PBEsol points of a first look at a cluster (first steps chosen on PET-OMat-S v1.0.0, corrected to them), in the DFT code, 9 runs (97 to 98 atoms): 203 to 404 s each on 16 vCPUs (AMD EPYC).", "PBEsol points that relax a cluster (first steps chosen on PET-OMat-S v1.0.0, corrected to them), in the DFT code, 2 runs (97 to 98 atoms): 136 to 213 s each on 16 vCPUs (AMD EPYC).", "PBEsol points that relax a cluster, with the search for lower states (first steps chosen on PET-OMat-S v1.0.0, corrected to them), in the DFT code, 2 runs (97 to 98 atoms): 453 to 802 s each on 32 vCPUs (AMD EPYC).", "r²SCAN+rVV10 points that relax a cluster, with the search for lower states (first steps chosen on PET-OMat-S v1.0.0, corrected to them), in the DFT code, 2 runs (97 to 98 atoms): 1,057 to 1,107 s each on 32 vCPUs (AMD EPYC).", "RPBE points that relax a cluster, with the search for lower states (first steps chosen on PET-OMat-S v1.0.0, corrected to them), in the DFT code, 2 runs (97 to 98 atoms): 451 to 627 s each on 32 vCPUs (AMD EPYC).", "PBEsol single points of a cluster lifted off its slab, with the search for lower states, in the DFT code (2 atoms): 62 s on 8 vCPUs (AMD EPYC).", "r²SCAN+rVV10 relaxation of a clean slab (96 atoms): 1,530 s on 16 vCPUs (AMD EPYC).", "PBEsol relaxation of a clean slab, 2 runs (96 atoms): 63 to 603 s each on 16 vCPUs (AMD EPYC).", "test of whether clusters break a slab's bonds, on the learned potential PET-MAD-S v1.6.0 (100 atoms): 179 s on 4 vCPUs (AMD EPYC).", "test of whether clusters break a slab's bonds, on the learned potential PET-OMat-S v1.0.0 (100 atoms): 130 s on 4 vCPUs (AMD EPYC).", "drawing of a cluster's random starts, 14 runs (97 to 102 atoms): 2 to 3 s each on 4 vCPUs (AMD EPYC).", "PBEsol points that relax a cluster, in the DFT code (97 atoms): 86 s on 16 vCPUs (AMD EPYC).", "RPBE relaxation of a clean slab, 2 runs (96 atoms): 60 to 536 s each on 16 vCPUs (AMD EPYC).", "PBEsol single point of a clean slab, with the search for lower states, in the DFT code (96 atoms): 667 s on 16 vCPUs (AMD EPYC).", "PBEsol states of a free atom in the DFT code (1 atoms): 14 s on 8 vCPUs (AMD EPYC).", "PBEsol relaxation of a bulk metal in the DFT code (2 atoms): 10 s on 8 vCPUs (AMD EPYC).", "r²SCAN+rVV10 single point of a clean slab, with the search for lower states, in the DFT code (96 atoms): 1,490 s on 16 vCPUs (AMD EPYC).", "r²SCAN+rVV10 states of a free atom in the DFT code (1 atoms): 60 s on 8 vCPUs (AMD EPYC).", "r²SCAN+rVV10 relaxation of a bulk metal in the DFT code (2 atoms): 21 s on 8 vCPUs (AMD EPYC).", "RPBE single point of a clean slab, with the search for lower states, in the DFT code (96 atoms): 552 s on 16 vCPUs (AMD EPYC).", "RPBE states of a free atom in the DFT code (1 atoms): 18 s on 8 vCPUs (AMD EPYC).", "RPBE relaxation of a bulk metal in the DFT code (2 atoms): 10 s on 8 vCPUs (AMD EPYC)."]}